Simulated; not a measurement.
{"property": "ideal hydrostatic tensile strength", "host": "NiSi", "host_structure": "MnP-type", "load": "hydrostatic tension", "series": ["Ideal strengths of MnP-type NiSi", "The ideal strength of crystals in hydrostatic tension"], "definition": "The crystal is expanded, with its atoms relaxed and its shape set so that the stress is the same in every direction. The strain is the mean linear one. The x axis is along [1 0 0]. The ideal strength is the first peak of the true stress against the engineering strain, along a path that keeps the cell's periodicity and the symmetry that the load leaves. It is an upper bound for a crystal with no defects, and real ones usually fail far below it.", "method": "r²SCAN, PBEsol and RPBE each relaxed the crystal and followed its own path, in VASP 6.6.1 (a patched build), in a cell of 8 atoms with 1,000 k-points and Methfessel–Paxton smearing of 0.2 eV. All values are from plane waves to 600 eV and the PAW datasets Ni_sv_GW and Si. Stresses were corrected for the basis's Pulay stress. An optimiser of ours relaxed whatever the load's symmetry leaves free, until what was left should change the stress by about 1% or 0.02 GPa, though a point, even the peak, can be some 6% high where the crystal is about to give way. The highest point was then nudged, within that symmetry, and relaxed again more tightly. A fall of under 2% or 0.12 GPa isn't counted as a peak. The peak is the highest calculated point, so its strain can be off by half a step, and its stress can be about 2% low. The runs had no spin, and at the highest stress a start from parallel moments found no lower state. r²SCAN's path was tested near its highest stress, and further back if it was unstable there. The test took the phonons by finite displacements (Phonopy), at the 4 wavevectors of a supercell of 32 atoms with 108 k-points, and long waves in every direction from the elastic constants under that stress. It misses instabilities at other wavevectors, and any that has healed by that strain. Wavevectors are in the conventional cell's reciprocal vectors. A long wave's stiffness isn't given where a phonon at Γ is imaginary. There is no spin–orbit coupling, zero-point motion or temperature.", "known_errors": "Values of this sort haven't been checked against measurements. In a sample of cases, a finer k-mesh with less smearing moved most peaks by under 1%, but several metals' by up to 7%. Where a curve pauses, the mesh can also decide whether that pause counts as the first peak, and so change the value severalfold. Single points in a second code, our DFT code, on the same structures gave most peak stresses within 2%, and all over 1 GPa within 6%. A metal's first slope is less certain than its peak. ", "peak_stress_GPa": {"r2SCAN": 25.4, "PBEsol": 26.2, "RPBE": 22.2}, "strain_at_the_peak_percent": {"r2SCAN": 10.0, "PBEsol": 10.0, "RPBE": 11.0}, "how_the_path_ends": {"r2SCAN, PBEsol and RPBE": "The stress passes through a smooth peak."}, "earlier_instability": "In r²SCAN the path becomes unstable at about 7.9% strain and 23.5 GPa, which is 93% of its highest stress, by a long elastic wave that runs along about (0, -1, 0) in x, y and z and moves the atoms along (0, 0, 1). Beyond that the crystal would leave this path. It may fail there, or turn into a less symmetric form that carries more, which wasn't followed.", "peak_stress_over_three_times_the_bulk_modulus_r2SCAN": 0.047, "unstrained_crystal": {"space_group": "Pnma (62)", "conventional_cell_to_which_the_indices_refer": {"r2SCAN": {"a_ang": 5.11, "b_ang": 3.347, "c_ang": 5.561}, "PBEsol": {"a_ang": 5.105, "b_ang": 3.361, "c_ang": 5.513}, "RPBE": {"a_ang": 5.215, "b_ang": 3.373, "c_ang": 5.667}}, "structure_r2SCAN": {"cell_ang": [[5.11, 0.0, 0.0], [0.0, 3.347, 0.0], [0.0, 0.0, 5.561]], "atoms_ang": ["Ni 0.040 0.837 1.050", "Ni 2.515 2.510 3.830", "Ni 5.069 2.510 4.511", "Ni 2.595 0.837 1.731", "Si 0.913 0.837 3.246", "Si 1.642 2.510 0.465", "Si 4.197 2.510 2.315", "Si 3.468 0.837 5.096"]}}, "path_r2SCAN": {"columns": ["strain_percent", "stress_GPa", "energy_meV_per_atom", "volume_change_percent", "the_Ni–Ni_bond_that_stretches_most_ang"], "rows": ["0.0 | 0.03 | 0.0 | 0.0 | 2.686", "0.8 | 3.98 | 3.6 | 2.4 | 2.723", "2.0 | 9.28 | 22.0 | 6.1 | 2.774", "4.0 | 16.1 | 82.8 | 12.5 | 2.868", "6.0 | 20.7 | 173.7 | 19.1 | 2.981", "8.0 | 23.7 | 287.3 | 25.9 | 3.123", "10.0 | 25.4 | 416.2 | 33.0 | 3.299", "12.0 | 24.7 | 532.6 | 39.5 | 3.86"]}, "path_PBEsol_strain_percent_and_stress_GPa": "0.0 0.04; 0.8 4.1; 2.0 9.4; 4.0 16.4; 6.0 21.2; 8.0 24.4; 10.0 26.2; 10.9 25.4", "path_RPBE_strain_percent_and_stress_GPa": "0.0 -0.02; 0.8 3.49; 2.0 8.06; 4.0 13.9; 6.0 17.9; 8.0 20.6; 10.0 21.9; 11.0 22.2; 12.0 22.0; 12.5 21.7; 13.0 21.0", "at_the_highest_stress_r2SCAN": {"space_group": "Pnma (62)", "stresses_xx_yy_zz_yz_xz_xy_GPa_tension_positive": [25.3, 25.4, 25.4, 0.0, 0.0, 0.0], "bonds_in_the_cell_with_their_lengths_unstrained_and_here_ang": ["4 Ni–Ni: 2.69 to 3.30", "8 Ni–Si: 2.39 to 2.67", "4 Si–Si: 2.65 to 2.95", "4 Ni–Si: 2.26 to 2.46", "8 Ni–Si: 2.30 to 2.48", "4 Ni–Si: 2.36 to 2.51", "4 Ni–Ni: 2.64 to 2.76"], "structure": {"cell_ang": [[5.455, 0.0, 0.0], [0.0, 3.674, 0.0], [0.0, 0.0, 6.31]], "atoms_ang": ["Ni -0.045 0.918 1.369", "Ni 2.773 2.755 4.524", "Ni 5.501 2.755 4.941", "Ni 2.682 0.918 1.786", "Si 1.052 0.918 3.622", "Si 1.675 2.755 0.467", "Si 4.403 2.755 2.688", "Si 3.780 0.918 5.843"]}}, "run_times": ["r²SCAN relaxation of the crystal, in VASP (8 atoms): 1,353 s on 32 vCPUs (AMD EPYC).", "r²SCAN relaxations along the path, in VASP, 3 runs (8 atoms): 1,543 to 2,899 s each on 32 vCPUs (AMD EPYC).", "r²SCAN single point at the peak, and a trial of moments, in VASP (8 atoms): 1,125 s on 32 vCPUs (AMD EPYC).", "r²SCAN phonons and stiffness of the unstrained crystal, in VASP (32 atoms): 7,366 s on 32 vCPUs (AMD EPYC).", "r²SCAN phonons and stiffness of the strained crystal, in VASP, 3 runs (32 atoms): 9,925 to 12,384 s each on 32 vCPUs (AMD EPYC, Intel Xeon).", "PBEsol relaxation of the crystal, in VASP (8 atoms): 310 s on 32 vCPUs (AMD EPYC).", "PBEsol relaxations along the path, in VASP, 2 runs (8 atoms): 1,388 to 3,707 s each on 32 vCPUs (AMD EPYC, Intel Xeon).", "RPBE relaxation of the crystal, in VASP (8 atoms): 502 s on 32 vCPUs (AMD EPYC).", "RPBE relaxations along the path, in VASP, 3 runs (8 atoms): 857 to 2,518 s each on 32 vCPUs (AMD EPYC)."]}